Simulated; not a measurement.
{"formula": "AgGaAt4", "space_group": "I-4", "property": "effective masses", "method": {"name": "r²SCAN+rVV10 without spin–orbit coupling or phonons, as the bare bands' conductivity masses, averaged over each edge's carriers at 300 K", "program": "The DFT code and BoltzTraP2 26.3.1"}, "notes": ["A carrier's mass is the harmonic mean over directions.", "The distance to the next band is the least at one k-point, among the states within 0.1 eV of the edge.", "Spin–orbit coupling on its heavy atoms can change the masses markedly.", "The remaining notes are on the crystal's structure and ground state.", "Nearly all the compounds of At from which the hull is built are copies of like elements' compounds, so a missing competing phase is likelier than usual.", "Spin–orbit coupling, left out unless a result names it, is strong in At. In our r²SCAN tests it raised four astatides' formation energies by 0.2 eV per At atom, lowered KAtF₄'s by as much, and narrowed the astatides' gaps by up to 0.9 eV.", "The gap in r²SCAN+rVV10 is typically 20 to 30% too narrow, by our tests.", "With spin–orbit coupling a gap in r²SCAN+rVV10 is usually too narrow, so it needn't be nearer the real one than the gap without."], "caution": "Some of these results are doubtful; see the notes after them.", "structure": {"cell": {"a": 6.471, "c": 11.802}, "sites": [["Ag", "2a", 0, 0, 0], ["Ga", "2c", 0, 0.5, 0.25], ["At", "8g", 0.2204, 0.2349, 0.3748]], "relaxed_in": "r²SCAN+rVV10", "starting_structure": "a guess, made by putting other elements into another crystal's structure, with its cell estimated from like compounds, by learned potentials and a fit to DFT's volumes"}, "values": {"electron_mass_mₑ": 0.26, "electron_masses_by_direction_mₑ": {"in the ab plane": 0.25, "along c": 0.29}, "electron_density_of_states_mass_mₑ": 0.25, "effective_density_of_conduction_states_at_300_K_per_cm3": 3.1e+18, "conduction_bottom_at": "Γ", "distance_to_the_next_conduction_band_eV": 1.57, "hole_mass_mₑ": 1.0, "hole_masses_by_direction_mₑ": {"in the ab plane": 1.0, "along c": 1.0}, "hole_density_of_states_mass_mₑ": 1.6, "effective_density_of_valence_states_at_300_K_per_cm3": 5.1e+19, "valence_top_at": "Γ", "distance_to_the_next_valence_band_eV": 0.0}, "ground_state": {"method": "r²SCAN+rVV10", "program": "dft", "energy_above_hull_meV_per_atom": 0, "magnetic_order": "none"}, "notes_on_the_results": {"on_the_method": {"known_error": "Spin–orbit coupling takes much of this crystal's gap, so these masses can be far off, which our tests don't cover."}}, "run_times": {"this_property": ["r²SCAN+rVV10 single point with band energies (6 atoms, 36 k-points, bands at 34 k-points): 67 s on 4 vCPUs (Intel Xeon).", "r²SCAN+rVV10 single point with band energies, 5 runs (6 atoms, 36 k-points): from 44 s (bands at 320 k-points) to 76 s (bands at 269 k-points) on 16 vCPUs (Intel Xeon), summing to 4.7 min.", "BoltzTraP2, band interpolation and Boltzmann transport (6 atoms, 4 bands, 758 irreducible k-points): 16 s on 4 vCPUs (AMD EPYC).", "Together these used 81 vCPU-minutes."]}}